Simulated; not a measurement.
{"material": "Fm-3m Th(100) on I4/mmm Sr₄P₂O(001)", "family": "metals on semiconductors and insulators", "design": {"substrate": "Sr4P2O", "film": "Th", "fit": 1}, "method": "One abrupt interface between two stoichiometric slabs in vacuum, at 0 K, with the film strained to the substrate. Indices are on the axes of each space group's standard setting. Each crystal was relaxed beforehand in r²SCAN+rVV10 in VASP. The learned potential PET-MAD ranked its faces and endings, and with D3 chose the arrangement, and but for magnetic metals and some other magnets set the film's thinning and inner displacements and each slab's far face, which DFT holds as they are. r²SCAN+rVV10 in our DFT code (PAW, 480 eV, dipole correction) relaxed up to 6 Å on each side of the interface, and the same atoms of each slab alone, for up to three pairs of endings. The values are those of the pair with the highest work of separation less the cost of its two cuts, which is the potential's less what the bare slabs gain in DFT. Band edges are those of the unstrained bulk crystals in HSE06, plus any spin–orbit shift from r²SCAN in VASP, lined up by the atoms' potentials in each slab's middle, and followed to the interface along any field there.", "check_against_measurements": {"summary": "The barriers were compared with published measurements on 249 pairs, whatever face was measured and with a pair's two barriers related by its measured gap, and were 0.45 eV off for electrons and 0.53 for holes (root mean square), with the largest misses on wide gaps. Their differences between two substrates under one metal beat predicting none, though for electrons only narrowly without the gaps of over 5 eV, but those between two metals on one substrate didn't: they were 0.44 eV off against 0.38, though 70% of those measured at 0.2 eV or more had the right sign. The works were compared with those of 62 pairs, mostly from liquid drops on ceramics or glass and then raised by 28% (the median by which the solid metals' calculated surface energies exceed their liquids' measured surface tensions), and were 0.76 J/m² too high on average, most of all on nitrides, SiC and diamond, and their differences were worse than predicting none (1.04 against 0.54 J/m²). The dipole is unchecked. Where two metals' barriers were calculated to differ by 0.65 eV or more, the measured difference was typically a third of that, so a ranking of metals is the calculation's, and may not hold in real contacts. The 25 electron barriers that were calculated at 0.6 eV or less, with 1.5 eV or more for holes, were 0.5 eV too low on average. About a fifth of the library was added after this comparison: most of its magnets, ordered alloys and semimetals, every crystal of over 24 atoms, and those with Pr, Nd or a noble gas. Eleven electron barriers with those metals, seven of them Cr's, were then 0.77 eV off, or 0.43 without Cr on BN, which was 2.2 eV too low. Three more were stopped unfinished.", "properties": {"electron barrier": {"bar": "missed, with an error in a change of substrate of 0.63 eV, against a bar of 0.40 and 1.31 for predicting no change", "least_change_taken_as_resolved": "0.65 eV"}, "hole barrier": {"bar": "missed, with an error in a change of substrate of 0.80 eV, against a bar of 0.40 and 1.71 for predicting no change", "least_change_taken_as_resolved": "0.8 eV"}}, "failed": {"a barrier's change between two metals on one substrate": "an error of 0.44 eV, against a bar of 0.40 and 0.38 for predicting no change", "work of separation": "an error in a change of 1.04 J/m², against a bar of 0.45 and 0.54 for predicting no change"}}, "known_limit": "Against measurements of liquid metals on crystals with a gap, this method's works of separation did worse than predicting no change. They are those of ideal, clean faces, and can be many times the measured ones, above all on diamond, SiC and nitrides. Our DFT code often warns that a k-mesh, which is shifted off Γ, lacks the crystal's symmetry. For 107 bulk crystals with that warning, the HSE06 gaps were within 0.1 eV of VASP's. Its effect on the slabs is untested.", "warnings": ["Nothing tests how far the two crystals would react in time, or whether this interface could be grown. Other faces, endings or oxygen contents can give very different values."], "caution": "Some of these results are doubtful; see the notes after them.", "substrate": {"formula": "Sr4P2O", "space_group": "I4/mmm", "lattice_lengths_A": [4.796, 4.796, 15.947], "face": "(001)", "cells_in_the_ending": 1, "outer_planes_before_relaxing": "Sr, P at 0.6 Å, Sr₂O at 2.8 Å", "on_the_relaxed_bare_face": "each element's outermost atom lies at a depth of 0.0 Å for Sr, 0.6 Å for P and 2.6 Å for O", "hse06_gap_eV": 1.91, "r2scan_rvv10_gap_without_spin_orbit_coupling_eV": 1.52, "spin_orbit_coupling_included": true, "bare_ionisation_energy_eV": 3.77, "bare_electron_affinity_eV": 1.86}, "film": {"formula": "Th", "space_group": "Fm-3m", "lattice_lengths_A": [5.022, 5.022, 5.022], "face": "(100)", "cells_in_the_ending": 1, "outer_planes_before_relaxing": "Th, Th at 2.5 Å", "note": "The lattice lengths are the unstrained crystal's, and the bare levels the strained film's.", "bare_work_function_eV": 3.47}, "fit": "9 cells of Th(100) on 5 of Sr₄P₂O(001), with [01-1] along [2-10], in 115.0 Å² and 150 atoms; the film is strained by +0.7% and +0.7% in the plane and −0.5% along its normal", "values": {"electron_barrier_eV": 0.03, "hole_barrier_eV": 1.88, "work_of_separation_J_per_m2": 0.87, "shortest_distance_across_A": 3.03, "interface_dipole_eV": 1.58}, "standard_errors": {"electron_barrier_eV": 0.2, "hole_barrier_eV": 0.2, "interface_dipole_eV": 0.2}, "definitions": {"electron_barrier_eV": "The substrate's conduction edge less the Fermi level.", "hole_barrier_eV": "The Fermi level less the substrate's valence edge.", "work_of_separation_J_per_m2": "The energy to part the interface into two relaxed slabs, with the film still strained.", "shortest_distance_across_A": "The shortest distance between an atom of the substrate and one of the film.", "interface_dipole_eV": "How far joining raises the film's levels against the substrate's, from where a common vacuum level puts them.", "standard_errors": "Rough allowances for tied endings, a field in a slab, charge in r²SCAN's bands or a semimetal's gap on the k-mesh. They aren't statistical, and leave out the method's own error."}, "search": ["the learned potential PET-MAD, with D3's dispersion, relaxed 32 placings, and has a work of separation of 0.92 J/m² for this one", "Sr₄P₂O ends, before relaxing and in one cell of its face, in Sr, P at 0.6 Å, Sr₂O at 2.8 Å"], "other_endings": [], "bonding": "shortest distance across 3.03 Å (Th–P, the film's atom first); contacts within 1.17 times their covalent radii and 0.7 Å of both atoms' shortest: Th–P 3.5 per nm² at 3.03–3.04 Å, Th–Sr 4.3 per nm² at 3.29–3.63 Å", "structure": {"cell_A": [[4.796, 9.592, 0.0], [-9.592, 4.796, 0.0], [0.0, 0.0, 48.0]], "symbols": "Sr P Sr Sr O P Sr Sr P Sr Sr O P Sr Sr P Sr Sr O P Sr Sr P Sr Sr O P Sr Sr P Sr Sr O P Sr Sr P Sr Sr O P Sr Sr P Sr Sr O P Sr Sr P Sr Sr O P Sr Sr P Sr Sr O P Sr Sr P Sr Sr O P Sr Sr P Sr Sr O P Sr Sr P Sr Sr O P Sr Sr P Sr Sr O P Sr Sr P Sr Sr O P Sr Sr P Sr Sr O P Sr Th Th Th Th Th Th Th Th Th Th Th Th Th Th Th Th Th Th Th Th Th Th Th Th Th Th Th Th Th Th Th Th Th Th Th Th Th Th Th Th Th Th Th Th Th", "substrate_atoms": 105, "positions_from_the_learned_potential_A": [[-4.79, 4.81, 7.17], [-2.4, 7.19, 7.74], [-2.4, 4.8, 9.88], [-4.8, 7.19, 9.89], [-4.8, 4.79, 9.77], [-2.4, 7.19, 12.09], [-4.8, 4.8, 12.73], [-2.4, 7.19, 15.12], [-0.0, 9.59, 15.76], [-4.8, 7.19, 17.91], [-2.4, 4.8, 17.91], [-2.4, 7.19, 17.91], [-4.8, 4.8, 20.07], [-2.4, 7.19, 20.7], [-4.8, 4.8, 23.09], [-2.4, 7.19, 23.73], [-2.4, 4.78, 25.92], [-4.8, 7.19, 25.82], [-4.81, 4.8, 25.94], [-2.46, 7.16, 28.1], [0.09, 9.78, 28.53], [-4.79, 9.6, 7.17], [-2.4, 11.98, 7.74], [-2.4, 9.59, 9.88], [-4.8, 11.99, 9.89], [-4.8, 9.59, 9.77], [-2.4, 11.99, 12.09], [-4.8, 9.59, 12.73], [-2.4, 11.99, 15.12], [-4.8, 4.8, 15.76], [-4.8, 11.99, 17.91], [-2.4, 9.59, 17.91], [-2.4, 11.99, 17.91], [-4.8, 9.59, 20.07], [-2.4, 11.99, 20.7], [-4.8, 9.59, 23.09], [-2.4, 11.99, 23.73], [-2.38, 9.6, 25.86], [-4.8, 11.98, 25.86], [-4.78, 9.59, 25.95], [-2.39, 11.99, 28.12], [-4.96, 4.88, 28.53], [0.0, 0.01, 7.17], [-7.2, 7.19, 7.74], [-7.2, 4.8, 9.88], [-0.0, 2.4, 9.89], [4.8, 9.59, 9.77], [-7.19, 7.19, 12.09], [-9.59, 4.8, 12.73], [-7.19, 7.19, 15.12], [-4.8, 9.59, 15.76], [0.0, 2.4, 17.91], [-7.19, 4.8, 17.91], [-7.19, 7.19, 17.91], [-9.59, 4.8, 20.07], [-7.19, 7.19, 20.7], [-9.59, 4.8, 23.09], [-7.19, 7.19, 23.73], [-7.21, 4.8, 25.86], [0.02, 2.4, 25.91], [-4.8, 14.37, 25.95], [-7.13, 7.22, 28.1], [-4.6, 9.51, 28.53], [0.0, 4.81, 7.17], [2.39, 7.19, 7.74], [2.4, 4.8, 9.88], [-0.0, 7.19, 9.89], [-0.0, 4.79, 9.77], [2.4, 7.19, 12.09], [0.0, 4.8, 12.73], [2.4, 7.19, 15.12], [4.8, 9.59, 15.76], [0.0, 7.19, 17.91], [-7.19, 9.59, 17.91], [2.4, 7.19, 17.91], [0.0, 4.8, 20.07], [2.4, 7.19, 20.7], [0.0, 4.8, 23.09], [2.4, 7.19, 23.73], [2.41, 4.82, 25.92], [-0.02, 7.2, 25.92], [0.0, 4.8, 25.98], [2.37, 7.26, 28.09], [4.71, 9.42, 28.53], [0.0, 9.6, 7.17], [-2.4, 2.39, 7.74], [2.4, 9.59, 9.88], [-0.0, 11.99, 9.89], [-0.0, 9.59, 9.77], [-2.4, 2.4, 12.09], [0.0, 9.59, 12.73], [-2.4, 2.4, 15.12], [-0.0, 4.8, 15.76], [-4.8, 2.4, 17.91], [2.4, 9.59, 17.91], [-2.4, 2.4, 17.91], [0.0, 9.59, 20.07], [-2.4, 2.4, 20.7], [0.0, 9.59, 23.09], [-2.4, 2.4, 23.73], [2.4, 9.59, 25.82], [-4.8, 2.41, 25.86], [0.01, 9.61, 25.95], [-2.36, 2.34, 28.1], [-0.0, 4.8, 28.58], [-6.37, 8.0, 40.83], [-3.97, 8.8, 38.54], [-6.36, 8.0, 36.23], [-3.99, 8.67, 33.79], [-6.72, 7.85, 31.13], [-4.77, 11.2, 40.83], [-2.37, 12.0, 38.54], [-4.77, 11.19, 36.23], [-2.38, 11.99, 34.04], [-4.65, 11.25, 31.68], [-7.97, 4.81, 40.83], [-5.57, 5.6, 38.54], [-7.96, 4.8, 36.23], [-5.55, 5.73, 33.79], [-7.91, 4.68, 31.66], [-3.18, 6.4, 40.83], [-0.77, 7.2, 38.54], [-3.17, 6.4, 36.23], [-0.71, 7.32, 33.88], [-2.84, 6.56, 31.14], [-1.58, 9.6, 40.83], [0.83, 10.4, 38.54], [-1.57, 9.6, 36.23], [0.96, 10.37, 33.79], [-1.62, 9.71, 31.69], [-4.77, 3.21, 40.83], [-2.37, 4.01, 38.54], [-4.77, 3.2, 36.23], [-2.48, 4.07, 33.89], [-4.88, 3.15, 31.69], [0.02, 4.81, 40.83], [2.42, 5.6, 38.54], [0.03, 4.8, 36.23], [2.54, 5.54, 33.88], [0.02, 4.82, 32.01], [1.62, 8.0, 40.83], [4.02, 8.8, 38.54], [1.63, 8.0, 36.23], [3.9, 8.83, 33.79], [1.78, 7.66, 31.13], [-1.58, 1.61, 40.83], [0.83, 2.41, 38.54], [-1.57, 1.6, 36.23], [0.76, 2.3, 33.87], [-1.74, 1.95, 31.15]], "relaxed_positions_A": [[-4.79, 4.81, 7.17], [-2.4, 7.19, 7.74], [-2.4, 4.8, 9.88], [-4.8, 7.19, 9.89], [-4.8, 4.79, 9.77], [-2.4, 7.19, 12.09], [-4.8, 4.8, 12.73], [-2.4, 7.19, 15.12], [0.0, 9.59, 15.76], [-4.8, 7.19, 17.91], [-2.4, 4.8, 17.91], [-2.4, 7.19, 17.91], [-4.8, 4.8, 20.07], [-2.4, 7.19, 20.7], [-4.8, 4.8, 23.09], [-2.4, 7.19, 23.73], [-2.41, 4.77, 25.91], [-4.8, 7.19, 25.84], [-4.81, 4.8, 25.84], [-2.47, 7.12, 28.09], [0.07, 9.82, 28.6], [-4.79, 9.6, 7.17], [-2.4, 11.98, 7.74], [-2.4, 9.59, 9.88], [-4.8, 11.99, 9.89], [-4.8, 9.59, 9.77], [-2.4, 11.99, 12.09], [-4.8, 9.59, 12.73], [-2.4, 11.99, 15.12], [-4.8, 4.8, 15.76], [-4.8, 11.99, 17.91], [-2.4, 9.59, 17.91], [-2.4, 11.99, 17.91], [-4.8, 9.59, 20.07], [-2.4, 11.99, 20.7], [-4.8, 9.59, 23.09], [-2.4, 11.99, 23.73], [-2.39, 9.6, 25.84], [-4.79, 11.98, 25.83], [-4.78, 9.59, 25.84], [-2.4, 11.99, 27.98], [-5.03, 4.86, 28.6], [0.0, 0.01, 7.17], [-7.2, 7.19, 7.74], [-7.2, 4.8, 9.88], [-0.0, 2.4, 9.89], [4.8, 9.59, 9.77], [-7.19, 7.19, 12.09], [-9.59, 4.8, 12.73], [-7.19, 7.19, 15.12], [-4.8, 9.59, 15.76], [0.0, 2.4, 17.91], [-7.19, 4.8, 17.91], [-7.19, 7.19, 17.91], [-9.59, 4.8, 20.07], [-7.19, 7.19, 20.7], [-9.59, 4.8, 23.09], [-7.19, 7.19, 23.73], [-7.21, 4.79, 25.84], [0.02, 2.39, 25.92], [-4.8, 14.37, 25.84], [-7.12, 7.27, 28.09], [-4.56, 9.53, 28.6], [0.0, 4.81, 7.17], [2.39, 7.19, 7.74], [2.4, 4.8, 9.88], [-0.0, 7.19, 9.89], [-0.0, 4.79, 9.77], [2.4, 7.19, 12.09], [0.0, 4.8, 12.73], [2.4, 7.19, 15.12], [4.8, 9.59, 15.76], [0.0, 7.19, 17.91], [-7.19, 9.59, 17.91], [2.4, 7.19, 17.91], [0.0, 4.8, 20.07], [2.4, 7.19, 20.7], [0.0, 4.8, 23.09], [2.4, 7.19, 23.73], [2.41, 4.82, 25.92], [-0.02, 7.2, 25.91], [0.0, 4.8, 25.86], [2.33, 7.27, 28.08], [4.73, 9.35, 28.6], [0.0, 9.6, 7.17], [-2.4, 2.39, 7.74], [2.4, 9.59, 9.88], [-0.0, 11.99, 9.89], [-0.0, 9.59, 9.77], [-2.4, 2.4, 12.09], [0.0, 9.59, 12.73], [-2.4, 2.4, 15.12], [0.0, 4.8, 15.76], [-4.8, 2.4, 17.91], [2.4, 9.59, 17.91], [-2.4, 2.4, 17.91], [0.0, 9.59, 20.07], [-2.4, 2.4, 20.7], [0.0, 9.59, 23.09], [-2.4, 2.4, 23.73], [2.4, 9.59, 25.83], [-4.8, 2.41, 25.84], [0.0, 9.61, 25.84], [-2.33, 2.32, 28.09], [-0.0, 4.8, 28.56], [-6.39, 8.0, 41.03], [-3.98, 8.8, 38.74], [-6.38, 7.99, 36.43], [-4.04, 8.68, 33.91], [-6.86, 7.86, 31.05], [-4.79, 11.2, 41.03], [-2.38, 12.0, 38.74], [-4.78, 11.19, 36.43], [-2.38, 11.99, 34.13], [-4.65, 11.18, 31.82], [-7.98, 4.8, 41.03], [-5.58, 5.6, 38.74], [-7.98, 4.79, 36.43], [-5.53, 5.72, 33.91], [-7.98, 4.68, 31.81], [-3.19, 6.4, 41.03], [-0.78, 7.2, 38.74], [-3.18, 6.39, 36.43], [-0.72, 7.26, 33.99], [-2.74, 6.54, 31.06], [-1.59, 9.6, 41.03], [0.81, 10.4, 38.74], [-1.58, 9.59, 36.43], [0.94, 10.33, 33.91], [-1.57, 9.71, 31.83], [-4.79, 3.2, 41.03], [-2.38, 4.0, 38.74], [-4.78, 3.2, 36.43], [-2.45, 4.06, 33.99], [-4.9, 3.2, 31.82], [0.01, 4.8, 41.03], [2.41, 5.6, 38.74], [0.02, 4.79, 36.43], [2.48, 5.53, 33.98], [0.01, 4.8, 31.84], [1.61, 8.0, 41.03], [4.01, 8.8, 38.74], [1.62, 7.99, 36.43], [3.9, 8.84, 33.91], [1.77, 7.52, 31.05], [-1.59, 1.6, 41.03], [0.81, 2.4, 38.74], [-1.58, 1.6, 36.43], [0.74, 2.33, 33.98], [-1.72, 2.06, 31.05]], "largest_force_eV_per_A": 0.054}, "notes_on_the_results": {"warnings": ["The Fermi level has reached r²SCAN's own conduction band, whose carriers hold it back, so the barriers are less sure. The edges are read just behind the relaxed atoms."]}, "run_times": ["structure search with the learned potential PET-MAD and D3 (150 atoms): 196 s on 16 vCPUs (AMD EPYC).", "r²SCAN+rVV10 potentials and edges of a bulk crystal in our DFT code (7 atoms): 6 s on 16 vCPUs (AMD EPYC).", "HSE06 band edges of a bulk crystal in our DFT code (7 atoms): 9 s on 16 vCPUs (AMD EPYC).", "r²SCAN+rVV10 relaxation of a slab in our DFT code, 2 runs (105 to 150 atoms): 156 to 1,694 s each on 16 vCPUs (Intel Xeon).", "r²SCAN+rVV10 single point of a slab in our DFT code (150 atoms): 400 s on 60 vCPUs (Intel Xeon).", "r²SCAN+rVV10 single point of a slab in our DFT code (105 atoms): 279 s on 16 vCPUs (Intel Xeon).", "r²SCAN+rVV10 relaxation of a slab in our DFT code (45 atoms): 237 s on 16 vCPUs (Intel Xeon).", "r²SCAN+rVV10 single point of a slab in our DFT code (45 atoms): 248 s on 16 vCPUs (Intel Xeon)."]}